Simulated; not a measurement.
{"series": "N in place of O, at charge -1, at the grain boundaries of HfO2 (monoclinic)", "what_changes": "the boundary", "about": "These values are gathered from the members' own records, and the series may have further members that aren't given here. A pair of members is compared in the methods that have both. The methods disagree on it if two put it in opposite orders, each by more than any stated margin, and it's otherwise too close to tell if one is within that margin. Signs are counted likewise. A percentage is null where the mean size is within the margin. Agreement between methods doesn't show that they're right.", "quantities": [{"quantity": "segregation energy, in eV: the guest's lowest form at the boundary less its lowest in the bulk, so negative where it's bound", "methods_and_checks": ["r²SCAN relaxations, from a learned potential's search, with the other methods as single points on those structures, scaled to their own lattices. They're at 0 K, with one guest in a small periodic cell. DD-PBE0 is the dielectric-dependent hybrid, with 22.0% of exact exchange, from r²SCAN's ε∞ of the crystal. A guest is kept to its named sort of site, in the bulk too, though it may prefer another. In our tests on 5 cases in oxides, twice the area moved the lowest segregation energy by 0.07 eV on average (12% of the mean size, and at most 0.29 eV). Harder searches on other potentials found a form over 0.05 eV lower, in the bulk or at the boundary, in none of 12 random cases. Our segregation energies in oxides have no lab check, as we found no usable measurement."], "members": [{"member": "(100) twin boundary", "r²SCAN": -0.05, "HSE06": -0.05, "DD-PBE0": -0.05, "PBEsol": -0.05}, {"member": "(110) twin boundary", "r²SCAN": -0.06, "HSE06": -0.05, "DD-PBE0": -0.04, "PBEsol": -0.08}, {"member": "(101) twin boundary", "r²SCAN": -0.2, "HSE06": -0.19, "DD-PBE0": -0.19, "PBEsol": -0.17}, {"member": "(011) twin boundary", "note": "The cell's two grains differ in potential. The zero is in the one at smaller z, and against the other every segregation energy would change by about +0.5 eV.", "r²SCAN": -0.53, "HSE06": -0.56, "DD-PBE0": -0.55, "PBEsol": -0.53}, {"member": "(-111) twin boundary", "note": "The cell's two grains differ in potential. The zero is in the one at smaller z, and against the other every segregation energy would change by about -0.1 eV.", "r²SCAN": -0.16, "HSE06": -0.17, "DD-PBE0": -0.17, "PBEsol": -0.11}], "agreement": {"margin": 0.05, "all methods": {"on_each_member's_sign": {"agree": 3, "disagree": 0, "too_close_to_tell": 2}, "on_each_pair's_order": {"agree": 7, "disagree": 0, "too_close_to_tell": 3}}, "HSE06 against r²SCAN": {"on_each_member's_sign": {"agree": 3, "disagree": 0, "too_close_to_tell": 2}, "on_each_pair's_order": {"agree": 8, "disagree": 0, "too_close_to_tell": 2}, "mean_difference": -0.004, "mean_absolute_difference_as_percent_of_the_mean_size": 6.0, "mean_absolute_difference_in_changes_between_members_as_percent_of_their_mean_size": 9.1}, "DD-PBE0 against r²SCAN": {"on_each_member's_sign": {"agree": 3, "disagree": 0, "too_close_to_tell": 2}, "on_each_pair's_order": {"agree": 8, "disagree": 0, "too_close_to_tell": 2}, "mean_difference": 0.0, "mean_absolute_difference_as_percent_of_the_mean_size": 6.0, "mean_absolute_difference_in_changes_between_members_as_percent_of_their_mean_size": 9.1}, "PBEsol against r²SCAN": {"on_each_member's_sign": {"agree": 4, "disagree": 0, "too_close_to_tell": 1}, "on_each_pair's_order": {"agree": 7, "disagree": 0, "too_close_to_tell": 3}, "mean_difference": 0.012, "mean_absolute_difference_as_percent_of_the_mean_size": 10.0, "mean_absolute_difference_in_changes_between_members_as_percent_of_their_mean_size": 15.5}}}]}